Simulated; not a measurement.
{"reaction": "In(CH3)3 + SiH2Cl2 → InH(CH3)2 + SiHCl2CH3", "what": "Exchange of ligands in the gas: CH3 on In changes places with H on the Si of SiH2Cl2.", "about": "One reaction of two uncharged molecules in the gas. The first is a precursor for atomic layer or chemical vapour deposition, a fragment of one or the product of its earlier exchanges, and the other a co-reactant, etchant, by-product or radical that it may meet. Such reactions run where doses overlap, and are only analogues of those on a surface. The reaction was listed by rule, so the same pair may react faster in another way, and its molecules may never have been made. Each is taken as a monomer, though some, such as BH3 and many of Al's, dimerise. Formulas show which atoms are joined, and no multiple bonds.", "method": {"program": "PySCF 2.15.1, in Gaussian basis sets with density fitting. Elements beyond Kr have scalar-relativistic core potentials, and lighter ones no relativity.", "search": "The learned potential OrbMol-v2 searched each molecule's shapes, conformers and spins. It sought the path from random guesses with the bonds half made, and by drawing the free molecules together, and followed each saddle down on both sides. Isomers of one complex are taken to interconvert freely.", "structures": "The lowest few forms of each molecule and the lowest path's saddles were relaxed in ωB97X-D3(BJ), in def2-TZVP with def2-SVP on C and H. So were that path's intermediates, and the reactants' complex and the deepest one where the potential binds them by over 34 kJ/mol, in one whole spin. That functional also gave the harmonic vibrations (by finite differences), the dipoles, the Mayer bond orders and the Hirshfeld charges, whose free atoms are spherical, spin-restricted Hartree–Fock ones.", "energies": "Single points on those structures in def2-TZVPD, with no counterpoise correction. ωB97M-V is the main method, and each molecule has the spin that is lowest in it. Open shells are unrestricted, and so is a singlet saddle, pair's complex or molecule with a partly filled d shell, where ωB97X-D3(BJ) finds that lower. Those states were tested for stability only in that functional, from which the others start. The d⁰ molecules of Cr, Ru and Os were tested too, unless a doubt says otherwise, but are taken as open shells only where all four functionals prefer that by 8 kJ/mol or more, since exact exchange favours it. Other singlet molecules are restricted and untested. r²SCAN has no exact exchange, and usually puts barriers too low. Spin–orbit coupling is left out, but for the levels of free O, OH and halogen atoms, which are from separate first-order PBE0 runs in our DFT code.", "CCSD(T)": "On restricted Hartree–Fock orbitals with a frozen core, in def2-TZVPP, plus MP2's change on going to def2-QZVPP. It isn't extrapolated to a complete basis. Transition metals' outer s and p shells, and the d shells of Ga to Br and In to I, are correlated in these valence bases with no counterpoise correction, which overbinds their saddles and complexes (by up to 26 kJ/mol, or 39%, in a few tests in MP2).", "thermal_terms": "Ideal gases at 1 bar, of rigid rotors with unscaled harmonic vibrations, each in one conformer. The entropy of modes under about 100 cm⁻¹ is damped by Grimme's formula. All the methods share these terms.", "rates": "Transition-state theory from the free reactants over each saddle, with Eckart's tunnelling. That is in series with their meeting, as hard spheres 5 Å across, and with the products' parting, by detailed balance with such a meeting (or for a single product, with its falling apart at kT/h). They're forward rates, in the limit of high pressure, with any complex in a steady state. An error of 10 kJ/mol changes one eightfold at 300 °C. The shared entropies' error can be tenfold too, and isn't in the spread."}, "known_errors": ["Against measurements on small molecules, ωB97M-V missed three of our five marks. Its reaction enthalpies are off by 7 kJ/mol on average (8%) in 27 cases with no transition metal, which passed, and by 20 (24%) in 14 with one, which missed. Its 16 rates of abstraction are off threefold on average, which passed. Its 12 other rates are off twentyfold, and their changes between like cases by 106%, which missed. The worst are its only two of transition metals: Ti(NMe2)4 with NH3 is ten million times too slow, for no known reason, and Fe(CO)4 with H2, which changes spin, 20,000 times too fast. Its 20 activation energies are off by 7 kJ/mol (42%), which missed. In that order CCSD(T), which lacks that Ti case, is off by 6%, 16%, elevenfold, eightfold and 21%. Four more cases have no calculated rate. Nearly all the rates are of silanes and germanes, and none is of Mo, W, Ru, Rh or Ir, nor of an exchange between centres, a silylation, an addition to an oxo or a transfer of O.", "In 47 random cases with a rate, most of them small, a separate search from other random starts gave one over ten times higher in 1 (2%), by 300,000 times, and over ten times lower in 2.", "DFT refines only the potential's lowest saddle for a stage, unless that fails. "], "molecules": {"In(CH3)3": {"spin": "singlet", "reacting_bonds": ["In–C 2.15 Å, order 1.03"], "charges_e": ["In +0.60"], "dipole_D": 0.01, "symmetry_number": 6}, "SiH2Cl2": {"spin": "singlet", "reacting_bonds": ["Si–H 1.47 Å, order 0.94"], "charges_e": ["Si +0.35"], "dipole_D": 1.23, "symmetry_number": 2}, "InH(CH3)2": {"spin": "singlet", "reacting_bonds": ["In–H 1.74 Å, order 0.93"], "charges_e": ["In +0.55"], "dipole_D": 0.66, "symmetry_number": 2}, "SiHCl2CH3": {"spin": "singlet", "reacting_bonds": ["Si–C 1.85 Å, order 1.15"], "charges_e": ["Si +0.36"], "dipole_D": 2.09, "symmetry_number": 1}}, "reaction_enthalpy_at_298_K_kJ_mol": {"ωB97M-V": -41.4, "PW6B95-D3(BJ)": -38.7, "PBE0-D3(BJ)": -41.4, "r²SCAN-D4": -42.0, "CCSD(T)": -32.6, "range": "9.4 kJ/mol, 24% of their mean size", "signs": "agree"}, "of_which_zero_point_kJ_mol": -1.1, "reaction_entropy_at_298_K_J_mol_K": -7.5, "ωB97M-V_reaction_free_energy_at_1_bar_kJ_mol": {"100 °C": -39.1, "200 °C": -39.2, "300 °C": -39.4, "400 °C": -39.7}, "paths": [{"whole_spin": "singlet", "tries": 128, "path": "The lowest found. A lower one may exist.", "stages": [{"saddle_between": "the reactants' complex and the products' complex, by descents in DFT", "imaginary_mode_cm-1": "48i", "enthalpy_over_the_free_reactants_at_298_K_kJ_mol": {"ωB97M-V": 77.2, "PW6B95-D3(BJ)": 68.2, "PBE0-D3(BJ)": 64.3, "r²SCAN-D4": 63.3, "CCSD(T)": 76.8, "range": "13.9 kJ/mol, 20% of their mean size", "signs": "agree"}, "of_which_zero_point_kJ_mol": 8.5, "entropy_at_298_K_J_mol_K": -195.7, "parting": ["In–C 2.61 Å, order 0.23", "Si–H 1.63 Å, order 0.55"], "forming": ["In–H 1.89 Å, order 0.37", "Si–C 1.98 Å, order 0.92"], "other_bonds_between_the_two": ["In–Si 2.88 Å, order 0.24"], "charge_on_the_first_reactants_atoms_e": 0.3, "structure_Å": "In 0.00 0.00 0.00; C -2.02 0.50 -0.38; H -2.49 0.88 0.54; H -2.09 1.26 -1.17; H -2.58 -0.40 -0.71; C 0.50 1.93 1.68; H 1.03 2.71 2.26; H -0.58 2.14 1.78; H 0.81 2.17 0.64; C 1.84 -0.54 -0.87; H 1.69 -1.03 -1.85; H 2.46 0.35 -1.01; H 2.38 -1.23 -0.20; Cl 3.07 0.70 2.25; Si 1.05 0.30 2.66; H 0.01 -0.61 1.79; H 0.44 0.76 3.93; Cl 1.51 -1.69 3.40"}]}], "rates": {"°C": [100, 200, 300, 400], "log10_rate_constant_cm3_per_molecule_and_s": {"ωB97M-V": [-27.4, -25.0, -23.3, -22.2], "PW6B95-D3(BJ)": [-26.2, -24.0, -22.5, -21.5], "PBE0-D3(BJ)": [-25.6, -23.6, -22.2, -21.2], "r²SCAN-D4": [-25.5, -23.4, -22.1, -21.1], "CCSD(T)": [-27.4, -24.9, -23.3, -22.1], "range": [1.9, 1.6, 1.2, 1.1]}, "ωB97M-V_log10_chance_per_collision": [-17.9, -15.5, -13.9, -12.7], "ωB97M-V_limited_at_300_°C_by": "a saddle", "ωB97M-V_tunnelling_factor_at_the_highest_saddle": [1.0, 1.0, 1.0, 1.0]}, "run_times": ["search over shapes, conformers and spins, with the learned potential OrbMol-v2, 4 runs (5 to 13 atoms): 13 to 19 s each on 4 vCPUs (AMD EPYC, Intel Xeon).", "ωB97X-D3(BJ) relaxations and vibrations, and single points in four functionals, in PySCF, 4 runs (5 to 13 atoms): 66 to 356 s each on 4 vCPUs (AMD EPYC).", "search for a reaction's path, with the learned potential OrbMol-v2, 2 runs (18 atoms): 343 to 590 s each on 16 vCPUs (AMD EPYC, Intel Xeon).", "ωB97X-D3(BJ) saddle search and vibrations, and single points in four functionals, in PySCF (18 atoms): 6,099 s on 8 vCPUs (Intel Xeon).", "CCSD(T) in a triple-zeta basis, and MP2 in that and a quadruple-zeta one, in PySCF (18 atoms): 4,071 s on 32 vCPUs (AMD EPYC).", "CCSD(T) in a triple-zeta basis, and MP2 in that and a quadruple-zeta one, in PySCF, 3 runs (8 to 13 atoms): 189 to 517 s each on 8 vCPUs (AMD EPYC).", "CCSD(T) in a triple-zeta basis, and MP2 in that and a quadruple-zeta one, in PySCF (5 atoms): 63 s on 4 vCPUs (AMD EPYC)."]}